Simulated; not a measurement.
{"formula": "Sr2Zn(SeO3)3", "space_group": "P-1", "property": "elastic stiffness", "method": {"name": "r²SCAN, from the stresses under strains of about 1% with the atoms relaxed, at 0 K", "program": "dft", "known_error": "In our tests of r²SCAN on semiconductors and insulators without moments, the bulk modulus was typically 6% from the measured one (167 crystals), and the shear modulus 4%, mostly too high (57)."}, "notes": ["The constants are the independent ones, in Voigt's notation, with x along a and y in the plane of a and b.", "The first three moduli are a polycrystal's, as Hill's means of Reuss's and Voigt's bounds, and they give the sound speeds and the Debye temperature. The hydrostatic bulk modulus is a single crystal's, in the limit of zero pressure. The minimum conductivity is Cahill's estimate of what vibrations alone would carry in the same solid fully disordered, at high temperature, and isn't the crystal's.", "An elastically stable crystal can still have unstable vibrations.", "The remaining notes are on the crystal's structure and ground state.", "The gap in r²SCAN is typically 20 to 30% too narrow, by our tests."], "structure": {"cell": {"a": 7.362, "b": 7.619, "c": 8.743, "alpha": 103.23, "beta": 105.37, "gamma": 95.38}, "sites": [["Sr", "2i", 0.1243, 0.4828, 0.306], ["Sr", "2i", 0.2541, 0.9128, 0.11], ["Zn", "2i", 0.4107, 0.6599, 0.7464], ["Se", "2i", 0.1366, 0.9155, 0.7042], ["Se", "2i", 0.2635, 0.3626, 0.912], ["Se", "2i", 0.4038, 0.2108, 0.5443], ["O", "2i", 0.0093, 0.1245, 0.1811], ["O", "2i", 0.0244, 0.2984, 0.8547], ["O", "2i", 0.1321, 0.6973, 0.5955], ["O", "2i", 0.2734, 0.5902, 0.9135], ["O", "2i", 0.3236, 0.3597, 0.1136], ["O", "2i", 0.3327, 0.4205, 0.5698], ["O", "2i", 0.3538, 0.9448, 0.8482], ["O", "2i", 0.3731, 0.748, 0.3275], ["O", "2i", 0.4365, 0.1824, 0.356]], "relaxed_in": "r²SCAN", "starting_structure": "a guess, made by putting other elements into another crystal's structure, and relaxing or resizing it with learned potentials"}, "values": {"bulk_modulus_GPa": 47.0, "shear_modulus_GPa": 22.5, "young_modulus_GPa": 58.2, "poisson_ratio": 0.29, "elastically_stable": true, "elastic_constants_GPa": {"C11": 66.4, "C12": 32.7, "C13": 39.0, "C22": 70.1, "C23": 36.0, "C33": 78.8, "C44": 26.0, "C55": 30.4, "C66": 24.9, "C14": 4.8, "C15": -4.6, "C16": -0.3, "C24": 6.3, "C25": -0.2, "C26": 3.1, "C34": 5.4, "C35": 1.4, "C36": -4.2, "C45": -4.2, "C46": -0.6, "C56": -2.7}, "density_g_per_cm3": 4.55, "hydrostatic_bulk_modulus_GPa": 46.2, "bulk_modulus_bounds_GPa": [46.2, 47.9], "shear_modulus_bounds_GPa": [21.5, 23.4], "universal_anisotropy_index": 0.48, "bulk_over_shear_modulus": 2.09, "young_moduli_along_x_y_z_GPa": [42.1, 47.6, 49.3], "linear_compressibilities_along_x_y_z_per_TPa": [8.41, 8.13, 5.11], "longitudinal_sound_speed_km_per_s": 4.12, "transverse_sound_speed_km_per_s": 2.22, "mean_sound_speed_km_per_s": 2.48, "debye_temperature_K": 299, "minimum_lattice_thermal_conductivity_W_per_m_K": 0.78}, "ground_state": {"method": "r²SCAN", "program": "dft", "energy_above_hull_meV_per_atom": 0, "magnetic_order": "none"}, "run_times": {"this_property": ["r²SCAN relaxation in a fixed cell for the elastic constants, 13 runs (30 atoms, 48 k-points): from 31 s (3 steps) to 70 s (7 steps) on 16 vCPUs (AMD EPYC), summing to 11 min."]}}